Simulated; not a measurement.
{"formula": "YIrF7", "space_group": "P2_1/c", "property": "orbital make-up of the electronic states", "method": {"name": "r²SCAN, with Löwdin's projections of the states", "program": "our DFT code", "known_error": "In our tests on 61 crystals, our DFT code and VASP agreed within 0.05 eV on a centre and 1 point on a share nine times in ten, but another choice of orbitals often changes a share by 10 to 60% of itself, and typically moves a centre by 0.1 eV, or by 0.3 for an early metal's d and 0.7 for a metal's p."}, "notes": ["Our DFT code projects the states on free atoms' orbitals, made orthogonal by Löwdin's method, and our own script averages over energy, so counts and shares are approximate.", "A shell's centre is the mean energy of the middle 80% of its filled states, over all its element's atoms, and its marks are the means around their 10% and 90% points. Its count includes its share of the bonds, so a formally empty shell has one too.", "What a shell has below the lowest energy that is counted, as in the 2s bands of N, O and F, is left out, so its count can be short.", "Energies are from the valence-band top, and states are counted down to −12 eV. A shell may have gaps between its marks, so its centre is a mean and needn't be a level. Weight in a distant band can pull a mark far out, and the centre too.", "The shares of the highest filled and the lowest empty state are means over any states that are degenerate with them. Those within 0.3 eV can differ, since a flatter band nearby can outweigh that state.", "The rest of the states lies in shells that aren't named, such as most elements' outer s, or in no orbital, as between the atoms. Most metals' empty p shells aren't projected on, so their neighbours' counts and shares take in part of that weight.", "The d shell of Y is wide enough to take in part of the neighbours' states, so its weight in the filled states can be too high.", "These states are calculated without spin–orbit coupling, which would split Ir 5d.", "The remaining notes are on the crystal's structure and ground state.", "With spin–orbit coupling a gap in r²SCAN is usually too narrow, so it needn't be nearer the real one than the gap without.", "The magnetic orders were compared without spin–orbit coupling, which is strong on Ir, and can change which is lowest.", "r²SCAN can choose the wrong magnetic order, or give one to a crystal that really has none."], "caution": "The crystal's structure or ground state is in some doubt; see the notes after the results.", "structure": {"cell": {"a": 8.79, "b": 5.517, "c": 11.79, "beta": 117.02}, "sites": [["Y", "4e", 0.1874, 0.2351, 0.2656], ["Ir", "4e", 0.2722, 0.7437, 0.0437], ["F", "4e", 0.028, 0.7437, 0.9503], ["F", "4e", 0.0296, 0.5885, 0.7302], ["F", "4e", 0.2527, 0.5538, 0.1736], ["F", "4e", 0.2728, 0.0377, 0.1389], ["F", "4e", 0.2795, 0.0578, 0.4551], ["F", "4e", 0.293, 0.5633, 0.416], ["F", "4e", 0.4835, 0.2377, 0.3586]], "relaxed_in": "r²SCAN", "starting_structure": "a guess, made by putting other elements into another crystal's structure, and relaxing or resizing it with learned potentials"}, "values": {"filled_shells": {"Y 4d": {"electrons_per_atom": 0.9, "centre_eV": -5.02, "lower_mark_eV": -7.1, "upper_mark_eV": -3.0}, "Ir 5d": {"electrons_per_atom": 6.4, "centre_eV": -3.19, "lower_mark_eV": -7.3, "upper_mark_eV": -0.1}, "F 2p": {"electrons_per_atom": 5.5, "centre_eV": -4.44, "lower_mark_eV": -6.7, "upper_mark_eV": -2.8}}, "shares_within_0.3_eV_of_the_valence_band_top_percent": {"Ir 5d": 67, "F 2p": 32, "Y 4d": 1, "the rest": 1}, "shares_within_0.3_eV_of_the_conduction_band_bottom_percent": {"Ir 5d": 71, "F 2p": 27, "Y 4d": 1, "the rest": 1}, "shares_of_the_highest_filled_state_percent": {"Ir 5d": 65, "F 2p": 33, "Y 4d": 1, "the rest": 1}, "shares_of_the_lowest_empty_state_percent": {"Ir 5d": 71, "F 2p": 27, "Y 4d": 1, "the rest": 1}}, "ground_state": {"method": "r²SCAN", "program": "our DFT code", "energy_above_hull_meV_per_atom": 0, "magnetic_order": "antiferromagnetic", "kind_of_order_is_decided_in_this_method": false}, "notes_on_the_results": {"notes": ["The remaining notes are on the crystal's structure and ground state.", "The magnetic order is undecided, since the lowest states are too close to rank with confidence.", "The gap depends on the order: in r²SCAN and on the same k-points, another state, with a net moment of 1.0 μB per formula unit, has a gap that is 0.15 eV narrower.", "The ground state's band edges weren't searched for again with spin–orbit coupling, so its gap with that may be too wide.", "Without a U, the gap in r²SCAN of a compound with moments on an open d shell can be several times too narrow."]}, "run_times": {"this_property": ["Our DFT code, r²SCAN single point with density of states (36 atoms, 72 k-points, 420-point k-mesh for the density of states, spin-polarised): 8.2 min on 16 vCPUs (AMD EPYC)."]}}